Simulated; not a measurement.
{"formula": "Rb2LiYSb2", "space_group": "Ibam", "property": "orbital make-up of the electronic states", "method": {"name": "r²SCAN+rVV10, with Löwdin's projections of the states", "program": "our DFT code", "known_error": "In our tests on 61 crystals, our DFT code and VASP agreed within 0.05 eV on a centre and 1 point on a share nine times in ten, but another choice of orbitals often changes a share by 10 to 60% of itself, and typically moves a centre by 0.1 eV, or by 0.3 for an early metal's d and 0.7 for a metal's p."}, "notes": ["Our DFT code projects the states on free atoms' orbitals, made orthogonal by Löwdin's method, and our own script averages over energy, so counts and shares are approximate.", "A shell's centre is the mean energy of the middle 80% of its filled states, over all its element's atoms, and its marks are the means around their 10% and 90% points. Its count includes its share of the bonds, so a formally empty shell has one too.", "Energies are from the valence-band top, and states are counted down to −17 eV. A shell may have gaps between its marks, so its centre is a mean and needn't be a level. Weight in a distant band can pull a mark far out, and the centre too.", "The shares of the highest filled and the lowest empty state are means over any states that are degenerate with them. Those within 0.3 eV can differ, since a flatter band nearby can outweigh that state.", "The rest of the states lies in shells that aren't named, such as most elements' outer s, or in no orbital, as between the atoms. Most metals' empty p shells aren't projected on, so their neighbours' counts and shares take in part of that weight.", "The d shell of Y is wide enough to take in part of the neighbours' states, so its weight in the filled states can be too high.", "These states are calculated without spin–orbit coupling, which would split Rb 4p and Sb 5p.", "The remaining notes are on the crystal's structure and ground state.", "The gap in r²SCAN+rVV10 is typically 20 to 30% too narrow, by our tests."], "values": {"filled_shells": {"Rb 4p": {"electrons_per_atom": 6.0, "centre_eV": -11.93, "lower_mark_eV": -12.0, "upper_mark_eV": -11.9}, "Y 4d": {"electrons_per_atom": 1.9, "centre_eV": null, "lower_mark_eV": null, "upper_mark_eV": -0.7}, "Sb 5s": {"electrons_per_atom": 1.6, "centre_eV": -8.05, "lower_mark_eV": -8.3, "upper_mark_eV": -7.5}, "Sb 5p": {"electrons_per_atom": 4.4, "centre_eV": -1.16, "lower_mark_eV": -2.1, "upper_mark_eV": -0.6}}, "shares_within_0.3_eV_of_the_valence_band_top_percent": {"Sb 5p": 89, "Y 4d": 5, "the rest": 6}, "shares_within_0.3_eV_of_the_conduction_band_bottom_percent": {"Y 4d": 72, "Sb 5p": 8, "Sb 5s": 1, "the rest": 18}, "shares_of_the_highest_filled_state_percent": {"Sb 5p": 95, "the rest": 4}, "shares_of_the_lowest_empty_state_percent": {"Y 4d": 70, "Sb 5p": 8, "Sb 5s": 2, "the rest": 19}}, "structure": {"cell": {"a": 7.247, "b": 16.456, "c": 7.374}, "sites": [["Rb", "8j", 0.2187, 0.1779, 0], ["Li", "4a", 0, 0, 0.25], ["Y", "4b", 0.5, 0, 0.25], ["Sb", "8j", 0.2474, 0.4053, 0]], "relaxed_in": "r²SCAN+rVV10", "starting_structure": "a guess, made by putting other elements into another crystal's structure, and relaxing or resizing it with learned potentials"}, "ground_state": {"method": "r²SCAN+rVV10", "program": "our DFT code", "energy_above_hull_meV_per_atom": 20, "magnetic_order": "none"}, "notes_on_the_results": {"notes": ["Part of Y 4d lies far down, among the s bands, which pull its lower mark down to −6.4 eV, and can pull its centre too, which comes out at −1.57 eV, so neither is given as a value.", "The highest energy at which Rb 4p holds most of the states is −11.79 eV, and the next band begins 3.20 eV above that.", "The remaining notes are on the crystal's structure and ground state.", "The crystal lies 20 meV per atom above another structure of this formula, one from our own calculations in space group P-4m2."]}, "run_times": {"this_property": ["Our DFT code, r²SCAN+rVV10 single point with density of states (12 atoms, 4×4×4 k-mesh, 9×9×9 k-mesh for the density of states): 25 s on 16 vCPUs (AMD EPYC)."]}}